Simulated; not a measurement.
{"formula": "Ta3AsP6O24", "space_group": "R3", "property": "Bader charges", "method": {"name": "r²SCAN, with Bader's analysis of the density", "program": "our DFT code", "known_error": "In our tests on over 100 crystals, our DFT code's and VASP's mean charges of an element differed by 0.01 e in the median, and by about 0.3 e at most, in perchlorates, where our DFT code's match a calculation with all the electrons."}, "notes": ["Sites are numbered by element in the order of the structure's list, and are given only where an element's atoms differ by 0.05 e or more.", "A Bader charge is not an oxidation state: in a salt it's usually smaller, and in an alloy it also counts how the atoms share the space.", "Our own script averages the atoms' charges, and gives any maximum of the density on a bond between two like atoms of a non-metal or metalloid to those atoms.", "The values leave out spin–orbit coupling.", "The remaining notes are on the crystal's structure and ground state.", "In a wide-gap oxide of Ti, V, Nb, Ta, Mo or W, the gap in r²SCAN is typically 0 to 15% below the measured edge of absorption, by our tests."], "values": {"mean_charges_e": {"Ta": 3.18, "As": 2.03, "P": 3.91, "O": -1.46}, "charges_of_unlike_sites_e": {"O1": -1.46, "O2": -1.47, "O3": -1.45, "O4": -1.48, "O5": -1.45, "O6": -1.43, "O7": -1.48, "O8": -1.45}, "mean_basin_volumes_Å3": {"Ta": 8.9, "As": 11.0, "P": 2.8, "O": 16.4}}, "structure": {"cell": {"a": 8.644, "c": 22.398}, "sites": [["Ta", "3a", 0, 0, 0], ["Ta", "3a", 0, 0, 0.215], ["Ta", "3a", 0, 0, 0.4963], ["As", "3a", 0, 0, 0.7104], ["P", "9b", 0.008, 0.2812, 0.1056], ["P", "9b", 0.0532, 0.668, 0.2733], ["O", "9b", 0.0184, 0.1892, 0.1631], ["O", "9b", 0.0213, 0.8257, 0.5492], ["O", "9b", 0.0661, 0.2069, 0.0525], ["O", "9b", 0.0772, 0.2365, 0.7647], ["O", "9b", 0.1468, 0.6751, 0.9289], ["O", "9b", 0.1563, 0.4787, 0.1129], ["O", "9b", 0.1839, 0.735, 0.3245], ["O", "9b", 0.1796, 0.7286, 0.6195]], "relaxed_in": "r²SCAN", "starting_structure": "a guess, made by putting other elements into another crystal's structure, and relaxing or resizing it with learned potentials"}, "ground_state": {"method": "r²SCAN", "program": "our DFT code", "energy_above_hull_meV_per_atom": 0, "magnetic_order": "none"}, "notes_on_the_results": {"notes": ["The basins leave out 7% of the cell, where the density is under 0.001 electrons per bohr³."]}, "run_times": {"this_property": ["Our DFT code, r²SCAN single point with Bader charges (34 atoms, 98 k-points): 35 s on 16 vCPUs (AMD EPYC)."]}}